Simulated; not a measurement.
{"material": "P-3m1 SnS₂(0001) on Fd-3m Si(111)", "family": "junctions of semiconductors and insulators", "design": {"substrate": "Si", "film": "SnS2", "fit": 1}, "method": "One abrupt interface between two stoichiometric slabs in vacuum, at 0 K, with the film strained to the substrate. Indices are on the axes of each space group's standard setting. Each crystal was relaxed beforehand in r²SCAN+rVV10 in VASP. The learned potential PET-MAD ranked its faces and endings, and with D3 chose the arrangement, and but for magnetic metals and some other magnets set the film's thinning and inner displacements and each slab's far face, which DFT holds as they are. r²SCAN+rVV10 in our DFT code (PAW, 480 eV, dipole correction) relaxed up to 6 Å on each side of the interface, and the same atoms of each slab alone, for up to three pairs of endings. The values are those of the pair with the highest work of separation less the cost of its two cuts, which is the potential's less what the bare slabs gain in DFT. A bare slab of diamond, Si, Ge or SiC is then run again, as a single point, from parallel spins on its atoms that lack a fourth neighbour. If that lowers it by over 0.02 J/m², the joined cell is run from the same start. A cell that spin lowers by over 0.005 J/m², and leaves with a force of over 0.3 eV/Å, is relaxed again with it, and each cell's lowest state counts. That is done for the first pair of endings, and for any other that trails it by less than the first's bare slabs gain plus 0.15 J/m², and their ranking then counts each joined cell's gain too. Band edges are those of the unstrained bulk crystals in HSE06, plus any spin–orbit shift, lined up by the atoms' potentials in each slab's middle, and followed to the interface along any field there. The spin–orbit shifts of SnS₂ are from r²SCAN in VASP.", "check_against_measurements": {"summary": "The valence offsets were compared with published measurements on 103 pairs, whatever face was measured, and the conduction offsets on 40, many of them derived from measured gaps. They were 0.91 and 0.93 eV off (root mean square). Half of the valence offsets were within 0.38 eV, but 19 missed by over 1 eV, and the worst by 3.9 eV. Sorted afterwards, those with a face that is said to be made neutral by a partly filled plane, or with a warning of a field, did no better than predicting no change, and those with a gap of over 6 eV were about 1.2 eV off. The work and the dipole are unchecked. About a fifth of the library was added after this comparison: most of its magnets, ordered alloys and semimetals, every crystal of over 24 atoms, and those with Pr, Nd or a noble gas.", "properties": {"valence offset": {"bar": "missed, with a mean error in a change of 0.92 eV, against a bar of 0.35 and 1.76 for predicting no change", "least_change_taken_as_resolved": "0.95 eV"}, "conduction offset": {"bar": "missed, with a mean error in a change of 0.70 eV, against a bar of 0.35 and 1.42 for predicting no change", "least_change_taken_as_resolved": "0.95 eV"}}}, "known_limit": "Our DFT code often warns that a k-mesh, which is shifted off Γ, lacks the crystal's symmetry. For 107 bulk crystals with that warning, the HSE06 gaps were within 0.1 eV of VASP's. Its effect on the slabs is untested.", "warnings": ["Nothing tests how far the two crystals would react in time, or whether this interface could be grown. Other faces, endings or oxygen contents can give very different values."], "caution": "Some of these results are doubtful; see the notes after them.", "substrate": {"formula": "Si", "space_group": "Fd-3m", "lattice_lengths_A": [5.431, 5.431, 5.431], "face": "(111)", "cells_in_the_ending": 1, "outer_planes_before_relaxing": "Si, Si at 0.8 Å", "hse06_gap_eV": 1.12, "r2scan_rvv10_gap_without_spin_orbit_coupling_eV": 0.72, "spin_orbit_coupling_included": false, "bare_ionisation_energy_eV": 5.18, "bare_electron_affinity_eV": 4.07}, "film": {"formula": "SnS2", "space_group": "P-3m1", "lattice_lengths_A": [3.664, 3.664, 5.928], "face": "(0001)", "cells_in_the_ending": 1, "outer_planes_before_relaxing": "S, Sn at 1.5 Å, S at 2.9 Å", "on_the_relaxed_bare_face": "each element's outermost atom lies at a depth of 0.0 Å for S and 1.4 Å for Sn", "note": "The lattice lengths are the unstrained crystal's, and the bare levels the strained film's.", "hse06_gap_eV": 2.27, "r2scan_rvv10_gap_without_spin_orbit_coupling_eV": 1.69, "spin_orbit_coupling_included": true, "bare_ionisation_energy_eV": 7.44, "bare_electron_affinity_eV": 5.16}, "fit": "1 cell of SnS₂(0001) on 1 of Si(111), with [1-210] along [10-1], in 12.8 Å² and 29 atoms; the film is strained by +4.8% and +4.8% in the plane and −4.5% along its normal", "values": {"valence_offset_eV": -1.1, "conduction_offset_eV": 0.05, "work_of_separation_J_per_m2": 1.56, "shortest_distance_across_A": 2.15, "interface_dipole_eV": 1.15, "alignment": "between types I and II, as the two conduction edges are nearly level"}, "standard_errors": {}, "definitions": {"valence_offset_eV": "The film's valence edge less the substrate's.", "conduction_offset_eV": "The film's conduction edge less the substrate's.", "work_of_separation_J_per_m2": "The energy to part the interface into two relaxed slabs, with the film still strained.", "shortest_distance_across_A": "The shortest distance between an atom of the substrate and one of the film.", "interface_dipole_eV": "How far joining raises the film's levels against the substrate's, from where a common vacuum level puts them."}, "search": ["the learned potential PET-MAD, with D3's dispersion, relaxed 32 placings, and has a work of separation of 1.76 J/m² for this one", "Si ends, before relaxing and in one cell of its face, in Si, Si at 0.8 Å", "SnS₂ ends, before relaxing and in one cell of its face, in S, Sn at 1.5 Å, S at 2.9 Å", "the far face of Si, away from the interface, is capped with hydrogen, which the count of atoms includes"], "other_endings": [], "bonding": "shortest distance across 2.15 Å (S–Si, the film's atom first); contacts within 1.17 times their covalent radii and 0.7 Å of both atoms' shortest: S–Si 7.8 per nm² at 2.15 Å", "structure": {"cell_A": [[3.84, 0.0, 0.0], [-1.92, 3.326, 0.0], [0.0, 0.0, 60.48]], "symbols": "Si Si Si Si Si Si Si Si Si Si Si Si Si Si Si Si H S Sn S S Sn S S Sn S S Sn S", "substrate_atoms": 17, "positions_from_the_learned_potential_A": [[0.01, 0.0, 8.6], [1.93, 1.11, 9.36], [1.93, 1.11, 11.7], [0.01, 2.22, 12.48], [-0.0, 2.22, 14.83], [0.0, 0.0, 15.61], [0.0, 0.0, 17.97], [1.92, 1.11, 18.75], [1.92, 1.11, 21.1], [0.0, 2.22, 21.89], [0.0, 2.22, 24.24], [0.0, 0.0, 25.02], [1.91, 3.32, 27.37], [1.91, 1.11, 28.15], [1.91, 1.1, 30.5], [-0.01, 2.21, 31.26], [0.01, 0.01, 7.11], [1.89, 3.32, 53.37], [1.89, 1.1, 51.98], [-0.03, 2.21, 50.57], [1.89, 3.32, 47.7], [1.89, 1.1, 46.3], [-0.03, 2.21, 44.9], [1.89, 3.32, 42.04], [1.89, 1.1, 40.64], [-0.03, 2.21, 39.24], [3.81, 0.0, 36.47], [1.89, 1.11, 35.11], [-0.02, 2.22, 33.4]], "relaxed_positions_A": [[0.01, 0.0, 8.6], [1.93, 1.11, 9.36], [1.93, 1.11, 11.7], [0.01, 2.22, 12.48], [0.0, 2.22, 14.83], [0.0, 0.0, 15.61], [0.0, 0.0, 17.97], [1.92, 1.11, 18.75], [1.92, 1.11, 21.1], [0.0, 2.22, 21.89], [0.0, 2.22, 24.24], [0.0, 0.0, 25.02], [1.91, 3.32, 27.37], [1.91, 1.11, 28.15], [1.91, 1.11, 30.51], [-0.01, 2.22, 31.27], [0.01, 0.01, 7.11], [1.9, 3.31, 53.46], [1.9, 1.1, 52.06], [-0.02, 2.2, 50.65], [1.9, 3.31, 47.78], [1.9, 1.1, 46.38], [-0.02, 2.21, 44.98], [1.9, 3.31, 42.12], [1.9, 1.1, 40.72], [-0.02, 2.21, 39.32], [3.81, 0.0, 36.46], [1.89, 1.11, 35.1], [-0.02, 2.21, 33.42]], "largest_force_eV_per_A": 0.038}, "spins_of_the_dangling_bonds": ["from a start with parallel spins, and in our DFT code's spheres, the one atom with a dangling bond on Si's joining face keeps 0.24 µB when it's bare, and next to none in the joined cell", "spin on the dangling bonds of its joining face lowers Si's bare slab by 0.20 J/m², once it's relaxed again", "starting the dangling bonds with spin lowers the joined cell by next to nothing"], "notes_on_the_results": {"warnings": ["Alone, the slab of Si isn't fully reconstructed, and only its spins keep states out of the depths of its gap. Its bare levels, the dipole and the work may therefore be far from a real surface's, and so may the line-up where the crystals hardly bond.", "The joined cell has next to no gap in r²SCAN, so the offsets depend on how the states there are filled.", "The dangling bonds' spins were started only in the collinear ways that the method names, on structures that were found without them. r²SCAN often favours magnetism too much, and the real face may have none."]}, "run_times": ["structure search with the learned potential PET-MAD and D3 (29 atoms): 89 s on 16 vCPUs (AMD EPYC).", "r²SCAN+rVV10 potentials and edges of a bulk crystal in our DFT code, 2 runs (2 to 3 atoms): 4 to 5 s each on 16 vCPUs (AMD EPYC, Intel Xeon).", "HSE06 band edges of a bulk crystal in our DFT code, 2 runs (2 to 3 atoms): 6 to 7 s each on 16 vCPUs (Intel Xeon).", "r²SCAN+rVV10 relaxation of a slab in our DFT code, 3 runs (12 to 29 atoms): 15 to 38 s each on 16 vCPUs (AMD EPYC, Intel Xeon).", "r²SCAN+rVV10 single point of a slab in our DFT code, 3 runs (12 to 29 atoms): 13 to 16 s each on 16 vCPUs (AMD EPYC, Intel Xeon).", "r²SCAN+rVV10 single point of a slab, from further starts of its spins, in our DFT code, 3 runs (17 to 29 atoms): 10 to 62 s each on 16 vCPUs (AMD EPYC).", "r²SCAN+rVV10 relaxation of a slab, from further starts of its spins, in our DFT code (17 atoms): 39 s on 16 vCPUs (AMD EPYC).", "HSE06 band edges of Si, at listed points and over the zone, in our DFT code (2 atoms): 7 s on 16 vCPUs (AMD EPYC).", "HSE06 band edges of SnS₂, at listed points and over the zone, in our DFT code (3 atoms): 11 s on 16 vCPUs (AMD EPYC)."]}